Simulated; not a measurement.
{"formula": "Li2Au", "space_group": "Pnma", "property": "plasma frequency and Fermi velocity", "method": {"name": "r²SCAN", "program": "The DFT code and BoltzTraP2 26.3.1", "known_error": "In our tests on 28 metals, its plasma frequencies missed the measured ones by 13% in the median and were mostly too high, most of all in the magnets Fe and FeSn, at 1.7 and 2.6 times the measured."}, "notes": ["BoltzTraP2 interpolated the bands from 1254 irreducible k-points. The sums over the Fermi surface are at 300 K, without spin–orbit coupling. The plasma frequency is Drude's, unscreened. All electrons are taken to have one mean free path λ, which isn't calculated. Correlations that make electrons heavier are left out."], "values": {"plasma_frequency_eV": 4.88, "rms_fermi_velocity_1e5_m_per_s": 6.85, "resistivity_times_mean_free_path_1e-16_ohm_m2": 15.1, "lowest_plasma_frequency_eV": 4.32, "highest_plasma_frequency_eV": 5.67, "resistivity_times_mean_free_path_along_best_axis_1e-16_ohm_m2": 11.8, "resistivity_times_mean_free_path_along_worst_axis_1e-16_ohm_m2": 18.1}, "structure": {"cell": {"a": 4.927, "b": 4.426, "c": 8.499}, "sites": [["Li", "4c", 0.1338, 0.25, 0.1644], ["Li", "4c", 0.178, 0.25, 0.5168], ["Au", "4c", 0.1918, 0.25, 0.8388]], "relaxed_in": "r²SCAN", "starting_structure": "a guess, made by putting other elements into another crystal's structure, and relaxing or resizing it with learned potentials"}, "ground_state": {"method": "r²SCAN", "program": "dft", "energy_above_hull_meV_per_atom": 0, "magnetic_order": "none"}, "notes_on_the_results": {"notes": ["The plasma frequency is 5.67 eV along a, 4.55 along b and 4.32 along c, with a root mean square of 4.88. On their own k-mesh, these sums have 0.30 states per eV and atom at the Fermi level.", "The resistivity times λ is 11.8 × 10⁻¹⁶ Ω m² along a, 17.0 along b and 18.1 along c, with a harmonic mean of 15.1."]}, "run_times": {"this_property": ["r²SCAN single point with band energies, 8 runs (12 atoms, 252 k-points): from 7 s (bands at 80 k-points) to 41 s (bands at 504 k-points) on 16 vCPUs, summing to 1.8 min.", "BoltzTraP2, band interpolation and Boltzmann transport, 4 runs (12 atoms, 9 bands): from 10 s (80 irreducible k-points) to 16 s (1,254 irreducible k-points) on 4 vCPUs (Intel Xeon), summing to 54 s.", "Together these used 33 vCPU-minutes."]}}